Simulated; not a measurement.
{"formula": "Hf3S4", "space_group": "Cmmm", "property": "plasma frequency and Fermi velocity", "method": {"name": "r²SCAN", "program": "The DFT code and BoltzTraP2 26.3.1", "known_error": "In our tests on 28 metals, its plasma frequencies missed the measured ones by 13% in the median and were mostly too high, most of all in the magnets Fe and FeSn, at 1.7 and 2.6 times the measured."}, "notes": ["BoltzTraP2 interpolated the bands from 686 irreducible k-points. The sums over the Fermi surface are at 300 K, without spin–orbit coupling. The plasma frequency is Drude's, unscreened. All electrons are taken to have one mean free path λ, which isn't calculated. Correlations that make electrons heavier are left out."], "structure": {"cell": {"a": 7.283, "b": 10.06, "c": 3.613}, "sites": [["Hf", "2a", 0, 0, 0], ["Hf", "4f", 0.25, 0.25, 0.5], ["S", "4h", 0.2529, 0, 0.5], ["S", "4i", 0, 0.2605, 0]], "relaxed_in": "r²SCAN", "starting_structure": "a guess, made by putting other elements into another crystal's structure, and relaxing or resizing it with learned potentials"}, "values": {"plasma_frequency_eV": 5.35, "rms_fermi_velocity_1e5_m_per_s": 7.15, "resistivity_times_mean_free_path_1e-16_ohm_m2": 13.4, "lowest_plasma_frequency_eV": 4.91, "highest_plasma_frequency_eV": 6.12, "resistivity_times_mean_free_path_along_best_axis_1e-16_ohm_m2": 10.8, "resistivity_times_mean_free_path_along_worst_axis_1e-16_ohm_m2": 15.7}, "ground_state": {"method": "r²SCAN", "program": "dft", "energy_above_hull_meV_per_atom": 99, "magnetic_order": "none"}, "notes_on_the_results": {"notes": ["The plasma frequency is 6.12 eV along c, 4.91 along a and 4.91 along b, with a root mean square of 5.35. On their own k-mesh, these sums have 0.40 states per eV and atom at the Fermi level.", "The resistivity times λ is 10.8 × 10⁻¹⁶ Ω m² along c, 14.5 along b and 15.7 along a, with a harmonic mean of 13.4."]}, "run_times": {"this_property": ["r²SCAN single point with band energies (7 atoms, 336 k-points, bands at 112 k-points): 14 s on 4 vCPUs (AMD EPYC).", "r²SCAN single point with band energies, 4 runs (7 atoms, 336 k-points): from 9 s (bands at 250 k-points) to 13 s (bands at 686 k-points) on 16 vCPUs (AMD EPYC), summing to 44 s.", "BoltzTraP2, band interpolation and Boltzmann transport, 3 runs (7 atoms, 5 bands): from 9 s (112 irreducible k-points) to 14 s (686 irreducible k-points) on 4 vCPUs (AMD EPYC), summing to 32 s.", "Together these used 15 vCPU-minutes."]}}